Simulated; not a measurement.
{"formula": "MgMoPoO6", "space_group": "P2_12_12", "property": "orbital make-up of the electronic states", "method": {"name": "r²SCAN+rVV10, with Löwdin's projections of the states", "program": "our DFT code", "known_error": "In our tests on 61 crystals, our DFT code and VASP agreed within 0.05 eV on a centre and 1 point on a share nine times in ten, but another choice of orbitals often changes a share by 10 to 60% of itself, and typically moves a centre by 0.1 eV, or by 0.3 for an early metal's d and 0.7 for a metal's p."}, "notes": ["Our DFT code projects the states on free atoms' orbitals, made orthogonal by Löwdin's method, and our own script averages over energy, so counts and shares are approximate.", "A shell's centre is the mean energy of the middle 80% of its filled states, over all its element's atoms, and its marks are the means around their 10% and 90% points. Its count includes its share of the bonds, so a formally empty shell has one too.", "What a shell has below the lowest energy that is counted, as in the 2s bands of N, O and F, is left out, so its count can be short.", "Energies are from the valence-band top, and states are counted down to −12 eV. A shell may have gaps between its marks, so its centre is a mean and needn't be a level. Weight in a distant band can pull a mark far out, and the centre too.", "The shares of the highest filled and the lowest empty state are means over any states that are degenerate with them. Those within 0.3 eV can differ, since a flatter band nearby can outweigh that state.", "The rest of the states lies in shells that aren't named, such as most elements' outer s, or in no orbital, as between the atoms. Most metals' empty p shells aren't projected on, so their neighbours' counts and shares take in part of that weight.", "These states are calculated without spin–orbit coupling, which would split Po 6p.", "The remaining notes are on the crystal's structure and ground state.", "Nearly all the compounds of Po from which the hull is built are copies of like elements' compounds, so a missing competing phase is likelier than usual.", "In a wide-gap oxide of Ti, V, Nb, Ta, Mo or W, the gap in r²SCAN+rVV10 is typically 0 to 15% below the measured edge of absorption, by our tests."], "structure": {"cell": {"a": 5.075, "b": 5.342, "c": 8.668}, "sites": [["Mg", "2a", 0, 0, 0.0293], ["Mo", "2b", 0, 0.5, 0.6907], ["Po", "2b", 0, 0.5, 0.2623], ["O", "4c", 0.1459, 0.2865, 0.568], ["O", "4c", 0.2333, 0.6791, 0.1103], ["O", "4c", 0.2358, 0.1664, 0.2082]], "relaxed_in": "r²SCAN+rVV10", "starting_structure": "a guess, made by putting other elements into another crystal's structure, with its cell estimated from like compounds, by learned potentials and a fit to DFT's volumes"}, "values": {"filled_shells": {"Mo 4d": {"electrons_per_atom": 3.4, "centre_eV": -4.21, "lower_mark_eV": -5.5, "upper_mark_eV": -2.3}, "Po 6p": {"electrons_per_atom": 1.7, "centre_eV": -3.85, "lower_mark_eV": -5.7, "upper_mark_eV": -1.2}, "O 2p": {"electrons_per_atom": 4.9, "centre_eV": -2.3, "lower_mark_eV": -4.9, "upper_mark_eV": -0.5}}, "shares_within_0.3_eV_of_the_valence_band_top_percent": {"O 2p": 91, "Po 6p": 3, "Mo 4d": 1, "the rest": 6}, "shares_within_0.3_eV_of_the_conduction_band_bottom_percent": {"Mo 4d": 50, "O 2p": 28, "Po 6p": 15, "the rest": 7}, "shares_of_the_highest_filled_state_percent": {"O 2p": 90, "Po 6p": 3, "the rest": 7}, "shares_of_the_lowest_empty_state_percent": {"Mo 4d": 48, "O 2p": 25, "Po 6p": 20, "the rest": 7}}, "ground_state": {"method": "r²SCAN+rVV10", "program": "our DFT code", "energy_above_hull_meV_per_atom": 36, "magnetic_order": "none"}, "run_times": {"this_property": ["Our DFT code, r²SCAN+rVV10 single point with density of states (18 atoms, 75 k-points, 847-point k-mesh for the density of states): 89 s on 16 vCPUs (Intel Xeon)."]}}